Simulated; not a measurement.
{"title": "Cl dissolved in θ-TaN, between its sites and at its vacancies", "series": ["Cl in conducting nitrides, at vacancies", "Cl in conducting nitrides, between the sites", "Light impurities in θ-TaN, at N vacancies", "Light impurities in θ-TaN, at Ta vacancies", "Light impurities in θ-TaN, between the sites"], "method": "Plane-wave PAW DFT in VASP 6.6.1, in a neutral periodic cell of the ideal crystal, of fixed size, with no spin–orbit coupling. The supercells have no spin, though PBEsol tested the guest's main structures for a moment. The learned potentials PET-OMat-S 1.0 and PET-MAD-S 1.6 proposed structures and shaped the optimiser's steps, and give none of the values. r²SCAN relaxed them with quicker settings: a coarse 2×2×2 k-mesh, a smearing of 0.2 eV, a cutoff of 400 eV, and softer PAW datasets, some with fewer semicore shells. Those also gave the guest's force constants, by central differences with the host held still. Its final energies are single points at 500 eV, with the recommended or harder datasets, on a 5×5×5 mesh in the coarse mesh's density (Harris's energy), extrapolated from a smearing of 0.1 eV to none. For those each structure was given any symmetry that it had within 0.1 Å, and stretched to those datasets' lattice, which was relaxed at 800 eV. r²SCAN+rVV10, PBEsol and RPBE gave single points at those structures on the coarse mesh, stretched to each one's own lattice (for r²SCAN+rVV10 only to first order, by the pressure), and take r²SCAN's correction for the mesh and its force constants. Each relaxed its own gases and elements.", "search": "Each potential relaxed the guest from starts all over the crystal and within 2.8 Å of each vacancy, and shook the lowest forms. Forms with a neighbour of another element in the vacancy, and the guest at that neighbour's site, were also sought. r²SCAN screened the unlike low ones by single points, and relaxed the likeliest. A lower form can be missed, and the guest meets no other defect or guest. Twenty random cases were searched again, harder and from another seed but with the same potentials. They gave no lower interstitial, and one trap that was 0.04 eV lower. ", "definitions": "A solution energy is that of putting one guest atom in the crystal, in the lowest form found, and is positive where that costs energy. It's static unless it has the zero-point energies, of the guest and the gas alone. At a vacancy the guest may take the empty site or lie beside it, and the removed atom joins its own pure element (N₂ gas; body-centred cubic Ta), so those energies are lower in a crystal that is poor in that element, and the sites are not for one equilibrium. A binding energy is that gained when an interstitial guest meets a vacancy that is already there. A solubility is the guests per host atom in equilibrium with 1 bar of each named gas, for an ideal gas and guests that don't meet. Above about −2 it only says how far the guest's activity must fall for the solution to be dilute, and any compound that the guest forms with the host would cap it. Values at a temperature count the guest's own harmonic vibrations and its equivalent places, but not the host's vibrations, expansion, melting or changes of phase, which can be worth a decade or two. A relaxation volume is the defect's swelling of the crystal at a fixed shape: the rise in the cell's pressure times its volume, over the bulk modulus for an even scaling of the perfect crystal. A free crystal's can differ much where the crystal is anisotropic or its atoms shift under pressure, and a small one even in sign. The strain energy is roughly what the even swelling would release, and hasn't been taken off.", "known_errors": "We found no sound measurement for this sort of guest and host, so these values are unchecked. In tests, a still finer mesh moved solution and binding energies by up to 0.07 eV (6%) in eight cases, harder datasets at 600 eV by up to 0.04 eV (1%) in six, and a self-consistent density moved five solution energies by up to 0.03 eV (1%). Seventeen metals' vacancies were within 3% of a second program's. The fine mesh's own correction can be 0.6 eV (20 to 60%), so the other methods, which borrow it, aren't wholly independent. The cell's size wasn't tested. Relaxation volumes come from the coarse mesh, and were up to 12% off for five interstitials, and probably about 20% for copper's vacancy, though one doubtful test gave 50%.", "doubts": ["Some of these results are doubtful; see the notes after them."], "host": {"name": "θ-TaN", "structure": "WC type", "space_group": "P-6m2 (187)", "r²SCAN lattice constants, Å": [2.94, 2.94, 2.888], "r²SCAN bulk modulus, under a uniform stretch with no relaxation, GPa": 361, "supercell": "128 sites, about 12 Å or more from their images", "formation energy, eV per atom": {"r²SCAN": -1.31, "r²SCAN+rVV10": -1.39, "PBEsol": -1.33, "RPBE": -0.95}, "r²SCAN mean Bader charges, e": {"Ta": 1.62, "N": -1.62}}, "forms": {"as an interstitial": {"solution energy, eV": {"from Cl₂ gas": {"static": {"r²SCAN": 9.14, "r²SCAN+rVV10": 9.04, "PBEsol": 8.89, "RPBE": 9.12}, "with zero-point energies": {"r²SCAN": 9.2, "r²SCAN+rVV10": 9.11, "PBEsol": 8.95, "RPBE": 9.18}}, "from HCl, leaving H₂": {"static": {"r²SCAN": 10.11, "r²SCAN+rVV10": 10.01, "PBEsol": 9.82, "RPBE": 10.02}, "with zero-point energies": {"r²SCAN": 10.15, "r²SCAN+rVV10": 10.04, "PBEsol": 9.86, "RPBE": 10.06}}}, "agreement": "r²SCAN, r²SCAN+rVV10, PBEsol and RPBE put the static solution energy from Cl₂ gas from 8.89 to 9.14 eV, a spread of 3% of r²SCAN's value.", "log₁₀ of the solubility in this form": {"under Cl₂": {"100 °C": {"r²SCAN": -128.8, "r²SCAN+rVV10": -127.5, "PBEsol": -125.4, "RPBE": -128.5}, "400 °C": {"r²SCAN": -73.5, "r²SCAN+rVV10": -72.8, "PBEsol": -71.6, "RPBE": -73.3}, "800 °C": {"r²SCAN": -47.8, "r²SCAN+rVV10": -47.4, "PBEsol": -46.6, "RPBE": -47.7}}, "under HCl and H₂": {"100 °C": {"r²SCAN": -142.1, "r²SCAN+rVV10": -140.7, "PBEsol": -138.2, "RPBE": -140.9}, "400 °C": {"r²SCAN": -81.1, "r²SCAN+rVV10": -80.3, "PBEsol": -78.9, "RPBE": -80.4}, "800 °C": {"r²SCAN": -52.7, "r²SCAN+rVV10": -52.2, "PBEsol": -51.4, "RPBE": -52.3}}}, "r²SCAN's lowest form": {"form": "The guest is on a site of N, 0.14 Å from its centre. An atom of N (2.3 Å from the guest) lies off the sites, or shares one.", "guest's nearest atoms' distances, Å": {"Ta": [2.25, 2.33, 2.34, 2.34, 2.5, 2.5], "N": [2.3, 2.84, 2.87, 2.87]}, "guest's Bader charge, e": -0.91, "guest's Bader volume, Å³": 12.9, "quanta of the guest's vibrations, meV": [50, 57, 60], "relaxation volume, Å³": 20.0, "strain energy of the fixed cell, eV": 0.33, "atoms around the guest (x y z from it, Å)": "Ta -1.48 0.86 -1.45; N 1.52 -0.88 1.49; Ta -1.45 0.84 1.62; Ta 0.10 -1.86 -1.42; Ta 1.66 0.84 -1.42; Ta -0.01 -1.93 1.60; Ta 1.67 0.97 1.60; N 0.09 -0.05 -2.83; N -2.87 -0.04 0.09; N -1.40 2.50 0.09; N -1.39 -2.63 0.07; N 1.58 2.52 0.07; N -0.02 0.01 3.10; N 3.15 0.02 -0.02; N 1.56 -2.74 -0.02"}}, "at the N vacancy": {"lone vacancy's formation energy, eV": {"r²SCAN": 5.13, "r²SCAN+rVV10": 5.33, "PBEsol": 5.05, "RPBE": 4.19}, "solution energy, with the making of the vacancy, eV": {"from Cl₂ gas": {"static": {"r²SCAN": 5.7, "r²SCAN+rVV10": 5.67, "PBEsol": 5.38, "RPBE": 5.47}, "with zero-point energies": {"r²SCAN": 5.77, "r²SCAN+rVV10": 5.73, "PBEsol": 5.45, "RPBE": 5.54}}, "from HCl, leaving H₂": {"static": {"r²SCAN": 6.68, "r²SCAN+rVV10": 6.64, "PBEsol": 6.32, "RPBE": 6.38}, "with zero-point energies": {"r²SCAN": 6.71, "r²SCAN+rVV10": 6.67, "PBEsol": 6.36, "RPBE": 6.42}}}, "binding energy, eV": {"static": {"r²SCAN": 8.56, "r²SCAN+rVV10": 8.71, "PBEsol": 8.55, "RPBE": 7.83}, "with zero-point energies": {"r²SCAN": 8.56, "r²SCAN+rVV10": 8.71, "PBEsol": 8.55, "RPBE": 7.83}}, "agreement": "r²SCAN, r²SCAN+rVV10, PBEsol and RPBE put the static binding energy from 7.83 to 8.71 eV, a spread of 10% of r²SCAN's value.", "log₁₀ of the vacancies per host atom that would trap half of the guests": {"100 °C": {"r²SCAN": -115.1, "r²SCAN+rVV10": -117.1, "PBEsol": -115.0, "RPBE": -105.3}, "400 °C": {"r²SCAN": -63.6, "r²SCAN+rVV10": -64.7, "PBEsol": -63.5, "RPBE": -58.1}, "800 °C": {"r²SCAN": -39.7, "r²SCAN+rVV10": -40.4, "PBEsol": -39.7, "RPBE": -36.3}}, "in r²SCAN": {"form": "The guest is on a site of N, 0.0 Å from its centre.", "guest's nearest atoms' distances, Å": {"Ta": [2.34, 2.34, 2.34, 2.34, 2.34, 2.34], "N": [2.91, 2.91, 2.95, 2.95, 2.95, 2.95, 2.95, 2.95]}, "guest's Bader charge, e": -1.01, "guest's Bader volume, Å³": 13.0, "quanta of the guest's vibrations, meV": [55, 55, 56], "relaxation volume, Å³": 8.8, "strain energy of the fixed cell, eV": 0.06, "atoms around the guest (x y z from it, Å)": "Ta 1.55 0.90 1.51; Ta 1.55 0.90 -1.51; Ta -1.55 0.90 1.51; Ta -1.55 0.90 -1.51; Ta 0.00 -1.79 1.51; Ta 0.00 -1.79 -1.51; N 0.00 0.00 -2.91; N 0.00 0.00 2.91; N 1.46 -2.56 0.00; N -1.49 2.55 0.00; N -1.46 -2.56 0.00; N -2.95 0.02 0.00; N 1.49 2.55 0.00; N 2.95 0.02 0.00"}}, "at the Ta vacancy": {"lone vacancy's formation energy, eV": {"r²SCAN": 3.66, "r²SCAN+rVV10": 3.87, "PBEsol": 3.71, "RPBE": 3.04}, "solution energy, with the making of the vacancy, eV": {"from Cl₂ gas": {"static": {"r²SCAN": 7.09, "r²SCAN+rVV10": 7.0, "PBEsol": 6.61, "RPBE": 6.74}, "with zero-point energies": {"r²SCAN": 7.13, "r²SCAN+rVV10": 7.04, "PBEsol": 6.65, "RPBE": 6.78}}, "from HCl, leaving H₂": {"static": {"r²SCAN": 8.07, "r²SCAN+rVV10": 7.97, "PBEsol": 7.55, "RPBE": 7.65}, "with zero-point energies": {"r²SCAN": 8.07, "r²SCAN+rVV10": 7.97, "PBEsol": 7.55, "RPBE": 7.66}}}, "binding energy, eV": {"static": {"r²SCAN": 5.71, "r²SCAN+rVV10": 5.91, "PBEsol": 5.99, "RPBE": 5.41}, "with zero-point energies": {"r²SCAN": 5.74, "r²SCAN+rVV10": 5.94, "PBEsol": 6.02, "RPBE": 5.44}}, "agreement": "r²SCAN, r²SCAN+rVV10, PBEsol and RPBE put the static binding energy from 5.41 to 5.99 eV, a spread of 10% of r²SCAN's value.", "log₁₀ of the vacancies per host atom that would trap half of the guests": {"100 °C": {"r²SCAN": -77.6, "r²SCAN+rVV10": -80.3, "PBEsol": -81.4, "RPBE": -73.6}, "400 °C": {"r²SCAN": -43.2, "r²SCAN+rVV10": -44.7, "PBEsol": -45.3, "RPBE": -41.0}, "800 °C": {"r²SCAN": -27.2, "r²SCAN+rVV10": -28.2, "PBEsol": -28.5, "RPBE": -25.8}}, "in r²SCAN": {"form": "The guest is on a site of Ta, 0.28 Å from its centre.", "guest's nearest atoms' distances, Å": {"N": [2.36, 2.36, 2.36, 2.6, 2.6, 2.6], "Ta": [2.51, 2.95, 2.95, 2.95, 2.95, 2.95, 2.95]}, "guest's Bader charge, e": -0.51, "guest's Bader volume, Å³": 15.1, "quanta of the guest's vibrations, meV": [31, 31, 44], "relaxation volume, Å³": 4.2, "strain energy of the fixed cell, eV": 0.01, "atoms around the guest (x y z from it, Å)": "N -1.72 -0.99 1.28; N 1.72 -0.99 1.28; N 0.00 1.98 1.28; Ta 0.00 0.00 2.51; N -1.59 -0.92 -1.84; N 1.59 -0.92 -1.84; N 0.00 1.83 -1.84; Ta 1.50 -2.52 -0.28; Ta -1.43 2.56 -0.28; Ta -1.50 -2.52 -0.28; Ta -2.93 -0.04 -0.28; Ta 1.43 2.56 -0.28; Ta 2.93 -0.04 -0.28; Ta 0.00 0.00 -3.11"}}}, "notes_on_the_results": {"doubts": ["The fixed cell holds 0.33 eV of strain with the lowest interstitial, and in a larger one its energy would probably be lower by half of that or more."]}, "run_times": ["a perfect crystal, relaxed in r²SCAN in VASP, 3 runs (1 to 2 atoms): 60 to 240 s each on 32 vCPUs (AMD EPYC, Intel Xeon).", "a perfect crystal, relaxed in PBEsol in VASP, 2 runs (1 to 2 atoms): 65 to 66 s each on 32 vCPUs (AMD EPYC, Intel Xeon).", "a perfect crystal, relaxed in RPBE in VASP, 2 runs (1 to 2 atoms): 53 to 106 s each on 32 vCPUs (AMD EPYC).", "a perfect crystal, relaxed in r²SCAN+rVV10 in VASP, 2 runs (1 to 2 atoms): 73 to 127 s each on 32 vCPUs (AMD EPYC).", "a reference gas, relaxed in r²SCAN in VASP, with its vibrations, 4 runs (2 atoms): 197 to 351 s each on 16 vCPUs (AMD EPYC).", "a reference gas, relaxed in PBEsol in VASP, with its vibrations, 4 runs (2 atoms): 118 to 195 s each on 16 vCPUs (AMD EPYC).", "a reference gas, relaxed in RPBE in VASP, with its vibrations, 4 runs (2 atoms): 90 to 185 s each on 16 vCPUs (AMD EPYC).", "a reference gas, relaxed in r²SCAN+rVV10 in VASP, with its vibrations, 4 runs (2 atoms): 550 to 1,448 s each on 16 vCPUs (AMD EPYC).", "single points in r²SCAN and r²SCAN+rVV10 in VASP, with Bader charges by critic2, and r²SCAN's levels on the fine mesh, 10 runs (127 to 129 atoms): 1,807 to 7,548 s each on 32 vCPUs (AMD EPYC, Intel Xeon).", "a PBEsol single point in VASP, on the coarse mesh, 10 runs (127 to 129 atoms): 542 to 1,090 s each on 16 vCPUs (AMD EPYC, Intel Xeon).", "a RPBE single point in VASP, on the coarse mesh, 10 runs (127 to 129 atoms): 665 to 1,156 s each on 16 vCPUs (AMD EPYC, Intel Xeon).", "a search for forms and paths with the learned potential PET-OMat-S 1.0, which only proposes structures (129 atoms): 4,618 s on 8 vCPUs (AMD EPYC).", "a search for forms and paths with the learned potential PET-MAD-S 1.6, which only proposes structures (129 atoms): 3,292 s on 8 vCPUs (AMD EPYC).", "the choice of the next runs, with any further paths from the learned potential PET-OMat-S 1.0, 16 runs: 2 to 84 s each on 4 vCPUs (AMD EPYC, Intel Xeon).", "a r²SCAN single point in VASP, to screen a proposed structure, 67 runs (127 to 129 atoms): 525 to 1,408 s each on 16 vCPUs (AMD EPYC, Intel Xeon).", "a r²SCAN relaxation in VASP, with the guest's force constants, 4 runs (128 to 129 atoms): 1,534 to 2,587 s each on 32 vCPUs (AMD EPYC).", "a r²SCAN search for a saddle in VASP, with the guest's force constants and a descent to its ends, 8 runs (129 atoms): 2,408 to 6,304 s each on 32 vCPUs (AMD EPYC, Intel Xeon).", "a r²SCAN search for a saddle in VASP, from an elastic band, with the guest's force constants and a descent to its ends (129 atoms): 7,088 s on 32 vCPUs (AMD EPYC).", "PBEsol single points in VASP, with and without spin, 4 runs (128 to 129 atoms): 1,219 to 2,296 s each on 16 vCPUs (AMD EPYC, Intel Xeon).", "a search for single sites' forms with the learned potential PET-MAD-S 1.6, which only proposes structures, 2 runs (127 atoms): 613 to 728 s each on 4 vCPUs (AMD EPYC).", "a search for single sites' forms with the learned potential PET-OMat-S 1.0, which only proposes structures, 2 runs (127 atoms): 407 to 592 s each on 4 vCPUs (AMD EPYC).", "a r²SCAN relaxation in VASP, 2 runs (127 atoms): 755 to 1,007 s each on 32 vCPUs (AMD EPYC, Intel Xeon).", "a search for the guest's forms at a vacancy with the learned potential PET-OMat-S 1.0, which only proposes structures, 4 runs (128 atoms): 102 to 214 s each on 8 vCPUs (AMD EPYC, Intel Xeon).", "a search for the guest's forms at a vacancy with the learned potential PET-MAD-S 1.6, which only proposes structures, 2 runs (128 atoms): 325 to 341 s each on 8 vCPUs (AMD EPYC, Intel Xeon)."]}